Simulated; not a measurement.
{"formula": "Ra2MgRuO6", "space_group": "Fm-3m", "property": "orbital make-up of the electronic states", "method": {"name": "r²SCAN, with Löwdin's projections of the states", "program": "our DFT code", "known_error": "In our tests on 61 crystals, our DFT code and VASP agreed within 0.05 eV on a centre and 1 point on a share nine times in ten, but another choice of orbitals often changes a share by 10 to 60% of itself, and typically moves a centre by 0.1 eV, or by 0.3 for an early metal's d and 0.7 for a metal's p."}, "notes": ["Our DFT code projects the states on free atoms' orbitals, made orthogonal by Löwdin's method, and our own script averages over energy, so counts and shares are approximate.", "A shell's centre is the mean energy of the middle 80% of its filled states, over all its element's atoms, and its marks are the means around their 10% and 90% points. Its count includes its share of the bonds, so a formally empty shell has one too.", "What a shell has below the lowest energy that is counted, as in the 2s bands of N, O and F, is left out, so its count can be short.", "Energies are from the Fermi level, and states are counted down to −12 eV. A shell may have gaps between its marks, so its centre is a mean and needn't be a level. Weight in a distant band can pull a mark far out, and the centre too.", "Densities of states are of both spins, and are converged to about 5%, except beside narrow peaks and in dips. Those at the Fermi level are averaged over about 0.1 eV, so beside a steep edge they take in its tail.", "The rest of the states lies in shells that aren't named, such as most elements' outer s, or in no orbital, as between the atoms. Most metals' empty p shells aren't projected on, so their neighbours' counts and shares take in part of that weight.", "The empty d shell of Ra is projected on for the shares, and not for the counts.", "The d shell of Ra is wide enough to take in part of the neighbours' states, so its weight at the Fermi level can be too high.", "The values leave out spin–orbit coupling.", "The remaining notes are on the crystal's structure and ground state.", "Nearly all the compounds of Ra from which the hull is built are copies of like elements' compounds, so a missing competing phase is likelier than usual.", "Without a U, r²SCAN can turn an insulating oxide or halide with moments into a metal.", "The magnetic orders were compared without spin–orbit coupling, which is strong on Ru, and can change which is lowest.", "r²SCAN can give a metal moments that are too large, or that the real one lacks, and can choose the wrong order."], "caution": "The crystal's structure or ground state is in some doubt; see the notes after the results.", "values": {"filled_shells": {"Ru 4d": {"electrons_per_atom": 5.5, "centre_eV": -4.65, "lower_mark_eV": -6.2, "upper_mark_eV": -0.7}, "O 2p": {"electrons_per_atom": 5.1, "centre_eV": -2.61, "lower_mark_eV": -5.6, "upper_mark_eV": -1.0}}, "states_at_the_fermi_level_per_eV_per_atom": 0.48, "mean_states_per_eV_per_atom_in_ranges_from_the_fermi_level": {"−1.5 to 0 eV": 0.65, "−0.3 to 0 eV": 0.52, "0 to 0.3 eV": 0.33, "0 to 1.5 eV": 0.27}, "shares_at_the_fermi_level_percent": {"O 2p": 56, "Ru 4d": 37, "Ra 6d": 3, "the rest": 4}, "states_at_the_fermi_level_per_eV_per_atom_of_its_element": {"Ra 6d": 0.083, "Ru 4d": 1.77, "O 2p": 0.45}}, "structure": {"cell": {"a": 8.179}, "sites": [["Ra", "8c", 0.25, 0.25, 0.25], ["Mg", "4a", 0, 0, 0], ["Ru", "4b", 0.5, 0.5, 0.5], ["O", "24e", 0.2629, 0, 0]], "relaxed_in": "r²SCAN", "starting_structure": "a guess, made by putting other elements into another crystal's structure, with its cell estimated from like compounds, by learned potentials and a fit to DFT's volumes"}, "ground_state": {"method": "r²SCAN", "program": "our DFT code", "energy_above_hull_meV_per_atom": 21, "magnetic_order": "antiferromagnetic"}, "notes_on_the_results": {"notes": ["Within 1.5 eV of the Fermi level the density of states, per eV and atom and averaged over about 0.1 eV, is highest (1.48) at −1.45 eV. It stays above half of that from −2.38 to −0.93 eV, which reaches beyond those 1.5 eV. Unaveraged, it is under 0.002, as in a gap or a very light band, from about +0.18 to +0.73 eV.", "The remaining notes are on the crystal's structure and ground state.", "The Ru ions lie on a symmetry axis and, by a rough count from the net moment, may have their d level partly filled. Uniform strains that split it led to no clearly lower state, but no run started from a Jahn–Teller distortion that alternates from ion to ion. So r²SCAN could have missed a gap that needs such a distortion, or an order of the orbitals or charges."]}, "run_times": {"this_property": ["Our DFT code, r²SCAN single point with density of states, 2 runs (20 atoms, 7×7×7 k-mesh, 13×13×13 k-mesh for the density of states, spin-polarised): 1.8 min each on 16 vCPUs (Intel Xeon).", "Of these, the runs added for the analysis of the shells (methods run: r²SCAN) used 29 vCPU-minutes.", "Of these, the runs added for the analysis of the Fermi level (methods run: r²SCAN) used 29 vCPU-minutes.", "A calculation may also rest on runs that weren't added for it."]}}